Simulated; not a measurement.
{"formula": "K3OsO4(OH)2", "space_group": "P2_1/m", "property": "magnetic ordering temperature, exchange couplings and magnons", "method": {"name": "r²SCAN fit to collinear orders' energies, with a classical Monte Carlo", "program": "The DFT code and UppASD 6.0.2", "known_error": "On insulators in our tests, it came within a quarter of the measured ordering temperature for 8 of 17, and was mostly too high."}, "notes": ["These values belong to the calculated collinear order, which may well not be the real one, and another order would have others.", "The couplings are from the energies of collinear orders, with the relaxed crystal held. 17 runs were made, in cells of up to 48 atoms. The k-meshes have 36 to 63 points.", "The model leaves out anisotropy, which can hold a collinear order against a small gain.", "The Curie–Weiss temperature is much rougher than an ordering temperature, and can have the wrong sign where couplings compete.", "A coupling's neighbours are the number of such pairs that an atom of its first site has, on average.", "With the same couplings, quantum spins S would have mean-field and Curie–Weiss temperatures (S + 1)/S times as large as these classical ones.", "The values leave out spin–orbit coupling.", "The remaining notes are on the crystal's structure and ground state.", "The magnetic orders were compared without spin–orbit coupling, which is strong on Os, and can change which is lowest.", "r²SCAN can choose the wrong magnetic order, or give one to a crystal that really has none."], "caution": "Some of these results are doubtful; see the notes after them.", "structure": {"cell": {"a": 6.399, "b": 9.439, "c": 6.49, "beta": 117.56}, "sites": [["K", "2e", -0.0013, 0.25, 0.065], ["K", "4f", 0.2427, 0.5721, 0.5215], ["Os", "2e", 0.3943, 0.25, 0.8088], ["O", "2e", 0.1472, 0.25, 0.5255], ["O", "2e", 0.5221, 0.25, 0.116], ["O", "4f", 0.1802, 0.0843, 0.8448], ["O", "4f", 0.4279, 0.6121, 0.228], ["H", "4f", 0.2823, 0.0308, 0.9831]], "relaxed_in": "r²SCAN", "starting_structure": "a guess, made by putting other elements into another crystal's structure, and relaxing or resizing it with learned potentials"}, "values": {"curie_temperature_K": null, "mean_field_temperature_K": null, "curie_weiss_temperature_K": 0.82, "model_keeps_the_order": false, "magnon_bandwidth_meV": null, "mean_spins_with_what_they_induce_μB": {"Os": 1.0}, "chief_couplings": [{"pair": "Os–Os", "distance_Å": 5.21, "neighbours": 2, "J_meV": 0.48}, {"pair": "Os–Os", "distance_Å": 6.4, "neighbours": 2, "J_meV": -0.17}, {"pair": "Os–Os", "distance_Å": 6.49, "neighbours": 2, "J_meV": 0.01}, {"pair": "Os–Os", "distance_Å": 6.72, "neighbours": 2, "J_meV": -0.16}, {"pair": "Os–Os", "distance_Å": 6.72, "neighbours": 2, "J_meV": -0.04}, {"pair": "Os–Os", "distance_Å": 8.09, "neighbours": 2, "J_meV": -0.01}]}, "ground_state": {"method": "r²SCAN", "program": "dft", "energy_above_hull_meV_per_atom": 0, "magnetic_order": "ferromagnetic", "kind_of_order_is_decided_in_this_method": false}, "notes_on_the_results": {"notes": ["They are fitted to E = −Σ J e·e over pairs of unit vectors, so a positive J favours parallel spins. There are 7 couplings, out to 8.1 Å, which take in those of longer bonds. Of the couplings, 1 is too small to tell from none, and taken as none. The fit misses the energies by 0.01 meV per spin, where those energies span 1.6 meV per spin. One of the orders lies 0.68 meV per spin below the calculated order.", "All of one atom's couplings add up to: Os +0.21 meV.", "Cooled in UppASD, the model ends in another collinear order, 0.68 meV per spin below this order. That gain is 86.7% of the cooled state's energy. In that state the Os–Os pairs at 6.40 Å that are parallel in this order have a mean cosine of −1.00, and the Os–Os pairs at 6.72 Å that are parallel in this order have a mean cosine of 0.00.", "In a classical Monte Carlo (UppASD) the cooled state orders at 3.9 K, against 6.1 K in mean field. Since that state isn't the collinear order that was calculated, neither of its temperatures is given as a value.", "The remaining notes are on the crystal's structure and ground state.", "The magnetic order is undecided, since the lowest states are too close to rank with confidence.", "The gap depends on the order: in r²SCAN and on the same k-points, another state, with opposed spins and no net moment, has a gap that is 0.07 eV wider.", "Without a U, the gap in r²SCAN of a compound with moments on an open d shell can be several times too narrow."]}, "run_times": {"this_property": ["r²SCAN single point, 17 runs (spin-polarised): from 13 s (48 atoms, 36 k-points) to 47 s (48 atoms, 45 k-points) on 16 vCPUs, summing to 7.7 min.", "UppASD, classical Heisenberg Monte Carlo temperature scan with the model's ground state (2 spins and 12 couplings per cell, supercells of some thousands of spins): 23 s on 16 vCPUs (AMD EPYC).", "Together these used 2.1 vCPU-hours."]}}